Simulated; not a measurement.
{"series": "Adsorption of the methylsilanes on fluorinated β-Ga₂O₃(010), with 2.9 terminal F and 8.7 bridging F per nm²", "what_changes": "the number of methyl groups", "about": "These values are gathered from the members' own records, and the series may have further members that aren't given here. A pair of members is compared in the methods that have both. The methods disagree on it if two put it in opposite orders, each by more than any stated margin, and it's otherwise too close to tell if one is within that margin. Signs are counted likewise. A percentage is null where the mean size is within the margin. Agreement between methods doesn't show that they're right.", "quantities": [{"quantity": "adsorption energy, in eV", "methods_and_checks": ["Plane-wave PAW DFT, with one adsorbate in a periodic slab's cell. A learned potential proposed the poses, r²SCAN+rVV10 relaxed the best, and the other functionals took its lowest structure, which they relaxed again on metals and left as it was elsewhere, so another form may be lower in them. Each value is for the lowest structure found in which the adsorbate stays whole, counted from the clean slab and the free adsorbate, and is negative for binding. A member that reacted in every start, or in effect in its lowest structure, is missing. Reactions weren't searched for and no barrier was calculated, so a member with no remark on a lower product may be only metastable too. Members can also differ in their cell, as each one's coverage shows, and unlike surfaces in their slab's thickness and in how fully they're ended."], "members": [{"member": "SiH4", "note": "0.7 per nm²; H bonded to the surface's Ga at 1.82 Å; counted from a metastable form of the clean slab; its class is unchecked against measurements", "r²SCAN+rVV10": -0.64, "rev-vdW-DF2": -0.53, "RPBE-D3": -0.43, "HSE06-D3": -0.62, "ωB97M-V": -0.59}, {"member": "SiHMe3", "note": "0.7 per nm²; H bonded to the surface's Ga at 1.71 Å; counted from a metastable form of the clean slab; the search also met a lower product of a reaction, at -2.00 eV in r²SCAN+rVV10; its class is unchecked against measurements", "r²SCAN+rVV10": -1.2, "rev-vdW-DF2": -1.04, "RPBE-D3": -0.95, "HSE06-D3": -1.16, "ωB97M-V": -1.11}, {"member": "SiMe4", "note": "0.7 per nm²; C bonded to the surface's Ga at 2.14 Å, with 1 Ga–F bond of the slab opened; counted from a metastable form of the clean slab; its class is unchecked against measurements", "r²SCAN+rVV10": -0.84, "rev-vdW-DF2": -0.6, "RPBE-D3": -0.48, "HSE06-D3": -0.85, "ωB97M-V": -0.71}], "agreement": {"margin": 0.05, "all methods": {"on_each_member's_sign": {"agree": 3, "disagree": 0}, "on_each_pair's_order": {"agree": 2, "disagree": 0, "too_close_to_tell": 1}}, "rev-vdW-DF2 against r²SCAN+rVV10": {"on_each_member's_sign": {"agree": 3, "disagree": 0}, "on_each_pair's_order": {"agree": 3, "disagree": 0}, "mean_difference": 0.17, "mean_absolute_difference_as_percent_of_the_mean_size": 19.0, "mean_absolute_difference_in_changes_between_members_as_percent_of_their_mean_size": 23.2}, "RPBE-D3 against r²SCAN+rVV10": {"on_each_member's_sign": {"agree": 3, "disagree": 0}, "on_each_pair's_order": {"agree": 2, "disagree": 0, "too_close_to_tell": 1}, "mean_difference": 0.273, "mean_absolute_difference_as_percent_of_the_mean_size": 30.6, "mean_absolute_difference_in_changes_between_members_as_percent_of_their_mean_size": 26.8}, "HSE06-D3 against r²SCAN+rVV10": {"on_each_member's_sign": {"agree": 3, "disagree": 0}, "on_each_pair's_order": {"agree": 3, "disagree": 0}, "mean_difference": 0.0167, "mean_absolute_difference_as_percent_of_the_mean_size": 2.6, "mean_absolute_difference_in_changes_between_members_as_percent_of_their_mean_size": 8.9}, "ωB97M-V against r²SCAN+rVV10": {"on_each_member's_sign": {"agree": 3, "disagree": 0}, "on_each_pair's_order": {"agree": 3, "disagree": 0}, "mean_difference": 0.09, "mean_absolute_difference_as_percent_of_the_mean_size": 10.1, "mean_absolute_difference_in_changes_between_members_as_percent_of_their_mean_size": 14.3}}}]}